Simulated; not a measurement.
{"property": "nucleation of a metal on a surface: a small cluster, flat against heaped", "metal": "Nb", "atoms": 2, "substrate": "bare cubic TaN(100), distorted", "series": ["Nb clusters on bare cubic TaN(100), distorted, by the number of atoms", "Clusters of 2 atoms on bare cubic TaN(100), distorted, by the metal", "Clusters of 2 Nb atoms, by the substrate"], "slab": "The slab was cut from the bulk crystal, with 3 atomic layers. The lowest is held at the bulk's places. Its cell has 96 atoms. Real cubic TaN has vacancies. This perfect, thin slab distorts, which in r²SCAN+rVV10 lifts one top N in four and lowers the energy by about 0.17 eV for each top Ta. That pattern is this cell's, not a measured one, and another functional or an adsorbate can change it. ", "method": "Plane-wave PAW DFT, with a dipole correction, a 3×3 k-mesh and 0.15 eV of Gaussian smearing, from which the energies are extrapolated to none. PBEsol (cutoff 510 eV) chose the structures. r²SCAN+rVV10 (510 eV) and RPBE (510 eV) relaxed those again wherever they give a value, with no wider search. All are on r²SCAN+rVV10's lattice. In the DFT code each final energy had a search for lower electronic states with collinear spins, which doesn't try every magnetic order. There is no spin–orbit, zero-point or thermal term, and no vibrations were calculated. The free atom is in each method's lowest state, which needn't be the real atom's.", "search": "The learned potentials PET-MAD-S v1.6.0 and PET-OMat-S v1.0.0 (with D3) and a third one relaxed 350 random, grown and altered starts, and any that split or came within 4.3 Å of its periodic image was dropped. PBEsol at 450 eV on a 2×2 k-mesh shifted off Γ began to relax 11 of their low structures, and went on with 5, of which 3 had the full settings. A potential also chose some of the relaxations' steps, but every structure here ends on DFT's own forces (at most 0.06 eV/Å, or 0.08 in the other relaxed methods).", "definitions": "A cluster is heaped if an atom sits on top of others, or stands over 1.2 Å above one and clearly further from the slab, so an upright one counts. Any other is called flat, and can be tilted, puckered or even three-dimensional. Either may be a saddle. One under which a bond of the slab has parted counts apart, as reacted. Reactions, alloying and defects weren't searched for. But for their difference, the energies are of the lower of flat and heaped, and a positive binding is a gain.", "known_errors": "This method missed our own marks against measurements. In r²SCAN+rVV10, dimers' binding on metals had a median error of 47% (0.09 eV; always guessing the measured median gives 34%), too strong in 6 of 14, with the right sign in 10 of 11 changes over 0.1 eV. Lone atoms' binding, nearly all on metals, had a median error of 26% (0.53 eV; always guessing the measured median gives 15%), too strong in 21 of 26, with the right sign in 48 of 62 changes over 0.1 eV. Whether the flat cluster of six is the lower gave the observed wetting in 50 of 59 pairs, and wrongly said 'wets' in 9 and 'does not wet' in 0, while guessing that metals alone are wetted gets 50. No nitride, silica or passivated face was among these. A search of twice the effort from another seed, on 25 random pairs of this sort, ended over 0.1 eV lower for 8 of 129 structures and as much higher for 1 (by at most 1.2 eV, or 11% of that one's binding against free atoms). It found 6 forms that the first hadn't, and missed 3. With a denser mesh (and a metal one layer thicker) or a wider sheet, the binding per atom of 12 clusters of four against free atoms moved by at most 0.09 eV (2%). Heaped less flat moved by at most 0.11 eV (10% of its mean size), but for one case whose new search missed the lowest heap, by 2.0 eV.", "doubts": ["Some of these results are doubtful; see the notes after them."], "energies_eV": {"binding per atom, against lone adatoms": {"PBEsol": 1.0, "r²SCAN+rVV10": 0.88, "RPBE": 0.9}, "binding of the last atom, against a lone adatom": {"PBEsol": 2.0, "r²SCAN+rVV10": 1.77, "RPBE": 1.79}, "energy per atom over the bulk metal": {"PBEsol": 1.72, "r²SCAN+rVV10": 1.76, "RPBE": 1.76}, "binding per atom, against free atoms": {"PBEsol": 5.98, "r²SCAN+rVV10": 5.0, "RPBE": 4.63}}, "agreement_on_the_sign": {"binding per atom, against lone adatoms": "all 3 methods agree"}, "forms_not_found": {"heaped": "The potentials' search gave no heaped structure, so DFT tried none."}, "reacted_over_the_lowest_intact_in_PBEsol_eV": -0.05, "structures_in_PBEsol": {"surface_cell_ang": [[12.41, 0.0], [0.0, 12.41]], "flat": {"shape": "a line", "raised_atoms": 0, "distances_between_neighbours_ang": [2.37], "each_atom's_nearest_in_the_slab_ang": ["N 2.02", "N 2.02"], "heights_over_the_clean_slab's_highest_atom_but_H_ang": [1.63, 1.63], "largest_move_of_a_slab_atom_but_H_ang": 0.18, "bader_charge_e": 0.55, "atoms'_Hirshfeld_moments_muB": [0.0, 0.0], "moment_of_the_cell_muB": 0.0, "work_function_eV": 3.28, "binding_within_the_cluster_lifted_off_and_frozen_eV": 4.17, "binding_of_that_frozen_cluster_to_the_slab_eV": 7.8, "distance_to_its_periodic_image_ang": 10.0, "atoms_from_its_middle_ang": ["Nb -0.06 1.18 0.00", "Nb 0.06 -1.18 0.00"], "nearest_slab_atoms_ang": ["N -0.03 1.52 -2.00", "N 0.03 -1.52 -2.00", "Ta 1.76 0.04 -1.92", "Ta -1.76 -0.04 -1.92", "Ta 1.67 3.05 -1.96", "Ta -1.67 -3.05 -1.96", "Ta 1.64 -3.20 -1.98", "Ta -1.64 3.20 -1.98"]}, "reacted": {"shape": "a line", "distances_between_neighbours_ang": [2.43], "each_atom's_nearest_in_the_slab_ang": ["N 1.93", "N 1.96"], "heights_over_the_clean_slab's_highest_atom_but_H_ang": [1.59, 1.8], "slab_bonds_parted": {"N–Ta": 5}, "largest_move_of_a_slab_atom_but_H_ang": 1.8, "bader_charge_e": 1.06, "atoms'_Hirshfeld_moments_muB": [0.0, 0.0], "moment_of_the_cell_muB": 0.0, "work_function_eV": 3.26, "distance_to_its_periodic_image_ang": 10.3, "atoms_from_its_middle_ang": ["Nb -0.52 1.09 -0.10", "Nb 0.52 -1.09 0.10"], "nearest_slab_atoms_ang": ["N 1.38 1.06 -0.44", "N -0.42 -2.56 -0.81", "Ta 1.85 -0.37 -2.01", "Ta -1.46 2.63 -2.09", "Ta -1.39 -0.75 -1.95", "N -3.00 1.00 -1.92", "Ta 1.59 2.52 -1.89", "Ta 1.37 -3.35 -1.92"]}}, "lone_adatom": {"binding_against_the_free_atom_eV": {"PBEsol": 4.98, "r²SCAN+rVV10": 4.11, "RPBE": 3.73}, "in_PBEsol": {"each_atom's_nearest_in_the_slab_ang": ["N 1.97"], "heights_over_the_clean_slab's_highest_atom_but_H_ang": [1.52], "largest_move_of_a_slab_atom_but_H_ang": 0.25, "bader_charge_e": 0.3, "atoms'_Hirshfeld_moments_muB": [0.0], "moment_of_the_cell_muB": 0.0, "work_function_eV": 3.21}}, "free_atom's_unpaired_electrons": {"PBEsol": 5.0, "r²SCAN+rVV10": 5.0, "RPBE": 5.0}, "bulk_metal_cohesive_energy_eV": {"PBEsol": 7.7, "r²SCAN+rVV10": 6.76, "RPBE": 6.39}, "clean_slab_in_PBEsol": {"work_function_eV": 3.39}, "notes_on_the_results": {"doubts": ["With 1 Nb a reacted structure lies lower in PBEsol, so the intact ones that the energies use are only metastable.", "The program questioned the state or energy of the flat cluster in r²SCAN+rVV10 (unconfirmed_state) and the free atom in PBEsol (fractionally_occupied_shell).", "The clean slab is magnetic in r²SCAN+rVV10, which may be an artefact, and the energies there include whatever of that magnetism the metal quenches."]}, "run_times": ["relaxations with a learned potential, and not DFT, 5 runs (97 to 98 atoms): 1 to 14 s each on one shared H100.", "search for a cluster's structures on the learned potential PET-MAD-S v1.6.0, 2 runs (97 to 98 atoms): 341 to 504 s each on 8 vCPUs (AMD EPYC).", "search for a cluster's structures on the learned potential PET-OMat-S v1.0.0, 2 runs (97 to 98 atoms): 167 to 387 s each on 8 vCPUs (AMD EPYC).", "PBEsol points of a first look at a cluster, in the DFT code, 6 runs (97 to 98 atoms): 127 to 383 s each on 8 vCPUs (AMD EPYC, AMD EPYC 9755, Intel Xeon).", "PBEsol points of a first look at a cluster (first steps chosen on PET-MAD-S v1.6.0, corrected to them), in the DFT code, 8 runs (97 to 98 atoms): 164 to 433 s each on 8 vCPUs (AMD EPYC, AMD EPYC 9755, Intel Xeon).", "PBEsol points of a first look at a cluster (first steps chosen on PET-OMat-S v1.0.0, corrected to them), in the DFT code, 8 runs (97 to 98 atoms): 147 to 423 s each on 8 vCPUs (AMD EPYC, AMD EPYC 9755, Intel Xeon).", "PBEsol points that relax a cluster (first steps chosen on PET-MAD-S v1.6.0, corrected to them), in the DFT code, 3 runs (97 to 98 atoms): 288 to 737 s each on 8 vCPUs (Intel Xeon).", "PBEsol points that relax a cluster (first steps chosen on PET-OMat-S v1.0.0, corrected to them), in the DFT code, 3 runs (97 to 98 atoms): 101 to 172 s each on 8 vCPUs (AMD EPYC, Intel Xeon).", "PBEsol points that relax a cluster, in the DFT code, 3 runs (97 to 98 atoms): 174 to 343 s each on 8 vCPUs (AMD EPYC).", "PBEsol points that relax a cluster, with the search for lower states (first steps chosen on PET-OMat-S v1.0.0, corrected to them), in the DFT code, 2 runs (98 atoms): 438 to 823 s each on 32 vCPUs (AMD EPYC).", "PBEsol points that relax a cluster, with the search for lower states (first steps chosen on PET-MAD-S v1.6.0, corrected to them), in the DFT code, 2 runs (97 to 98 atoms): 572 to 820 s each on 32 vCPUs (AMD EPYC, Intel Xeon).", "r²SCAN+rVV10 points that relax a cluster, with the search for lower states (first steps chosen on PET-OMat-S v1.0.0, corrected to them), in the DFT code (98 atoms): 6,690 s on 32 vCPUs (AMD EPYC).", "RPBE points that relax a cluster, with the search for lower states (first steps chosen on PET-OMat-S v1.0.0, corrected to them), in the DFT code (98 atoms): 1,365 s on 32 vCPUs (AMD EPYC).", "PBEsol single points of a cluster lifted off its slab, with the search for lower states, in the DFT code (2 atoms): 27 s on 8 vCPUs (Intel Xeon).", "r²SCAN+rVV10 relaxation of a clean slab (96 atoms): 7,899 s on 16 vCPUs (AMD EPYC).", "PBEsol relaxation of a clean slab, 2 runs (96 atoms): 656 to 846 s each on 16 vCPUs (AMD EPYC).", "test of whether clusters break a slab's bonds, on the learned potential PET-MAD-S v1.6.0 (100 atoms): 248 s on 4 vCPUs (Intel Xeon).", "test of whether clusters break a slab's bonds, on the learned potential PET-OMat-S v1.0.0 (100 atoms): 77 s on 4 vCPUs (Intel Xeon).", "drawing of a cluster's random starts, 14 runs (97 to 102 atoms): 3 to 6 s each on 4 vCPUs (AMD EPYC, Intel Xeon).", "PBEsol points that relax a cluster, with the search for lower states, in the DFT code, 2 runs (97 atoms): 1,105 to 1,312 s each on 32 vCPUs (Intel Xeon).", "r²SCAN+rVV10 points that relax a cluster, with the search for lower states, in the DFT code (97 atoms): 4,705 s on 32 vCPUs (AMD EPYC).", "RPBE relaxation of a clean slab, 2 runs (96 atoms): 694 to 1,090 s each on 16 vCPUs (AMD EPYC).", "RPBE points that relax a cluster, with the search for lower states, in the DFT code (97 atoms): 1,481 s on 32 vCPUs (AMD EPYC).", "PBEsol single point of a clean slab, with the search for lower states, in the DFT code (96 atoms): 674 s on 16 vCPUs (AMD EPYC).", "PBEsol states of a free atom in the DFT code (1 atoms): 17 s on 8 vCPUs (AMD EPYC).", "PBEsol relaxation of a bulk metal in the DFT code (1 atoms): 14 s on 8 vCPUs (AMD EPYC).", "r²SCAN+rVV10 single point of a clean slab, with the search for lower states, in the DFT code (96 atoms): 1,190 s on 32 vCPUs (AMD EPYC).", "r²SCAN+rVV10 states of a free atom in the DFT code (1 atoms): 89 s on 8 vCPUs (AMD EPYC).", "r²SCAN+rVV10 relaxation of a bulk metal in the DFT code (1 atoms): 17 s on 8 vCPUs (AMD EPYC).", "RPBE single point of a clean slab, with the search for lower states, in the DFT code (96 atoms): 895 s on 16 vCPUs (AMD EPYC).", "RPBE states of a free atom in the DFT code (1 atoms): 28 s on 8 vCPUs (AMD EPYC).", "RPBE relaxation of a bulk metal in the DFT code (1 atoms): 11 s on 8 vCPUs (AMD EPYC)."]}